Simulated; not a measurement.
{"series": "Wet etching by NH₂O⁻, with 3 further water molecules: SiF–NHSiH₃, with F or NHSiH₃ on the centre", "what_changes": "the number of NHSiH₃ groups on the centre", "about": "These values are gathered from the members' own records, and the series may have further members that aren't given here. A pair of members is compared in the methods that have both. The methods disagree on it if two put it in opposite orders, each by more than any stated margin, and it's otherwise too close to tell if one is within that margin. Signs are counted likewise. A percentage is null where the mean size is within the margin. Agreement between methods doesn't show that they're right.", "quantities": [{"quantity": "the free-energy barrier at 25 °C, in kJ/mol, as the largest rise from the separate reactants, their complex or an intermediate", "methods_and_checks": ["Each cluster is a free molecule, whose name gives the bond that breaks after a dash, or as atoms 1 and 2 of its SMILES, and one step's rate isn't a film's etch rate. The functionals' values are def2-TZVPD single points by PySCF 2.15.1, in SMD water unless another continuum is named, on B3LYP-D4's structures, which a learned potential proposed, and with B3LYP-D4's vibrations. Any CCSD(T) is Psi4 1.11's DLPNO, with MP2's correction to the basis limit and ωB97M-V's solvation. The separate reactants are the cluster alone, and the etchant with its waters, each at 1 mol/L but for water, which is pure. Every method's barrier is along the path whose top is the lowest found by ωB97M-V, though it may start from a minimum beside that path, and every method's highest free energy is on that same path, which needn't be the lowest by the other methods. These calculations missed their check against measurements. ωB97M-V's barriers are 13 kJ/mol (17%) off on average for molecules in water, and order 49 of 53 clearly different pairs rightly, but its differences are about as far off as the measured ones are large. Against films' etch rates it's 27 kJ/mol (30%) off for Si, Ge and their compounds, and 44 (54%) too low for metals' oxides. It orders only 24 of 35 clear pairs of films rightly, and wrongly makes nitride faster than silica in dilute HF, and Ge slower than Si in H₂O₂."], "members": [{"member": "SiF₃–NHSiH₃", "note": "Associative.", "ωB97M-V": 37.6, "PBE0-D3(BJ)": 43.5, "r²SCAN-D4": 41.4, "LC-ωPBE-D3(BJ)": 40.5, "CCSD(T)": 44.3, "ωB97M-V in C-PCM": 34.9}, {"member": "Si(NHSiH₃)₂F–NHSiH₃", "note": "Associative. Its record lists a doubt.", "ωB97M-V": 59.7, "PBE0-D3(BJ)": 57.4, "r²SCAN-D4": 56.6, "LC-ωPBE-D3(BJ)": 64.6, "ωB97M-V in C-PCM": 59.4}], "agreement": {"margin": 4.0, "all methods": {"on_each_member's_sign": {"agree": 2, "disagree": 0}, "on_each_pair's_order": {"agree": 1, "disagree": 0}}, "PBE0-D3(BJ) against ωB97M-V": {"on_each_member's_sign": {"agree": 2, "disagree": 0}, "on_each_pair's_order": {"agree": 1, "disagree": 0}, "mean_difference": 1.8, "mean_absolute_difference_as_percent_of_the_mean_size": 8.4, "mean_absolute_difference_in_changes_between_members_as_percent_of_their_mean_size": 37.1}, "r²SCAN-D4 against ωB97M-V": {"on_each_member's_sign": {"agree": 2, "disagree": 0}, "on_each_pair's_order": {"agree": 1, "disagree": 0}, "mean_difference": 0.35, "mean_absolute_difference_as_percent_of_the_mean_size": 7.1, "mean_absolute_difference_in_changes_between_members_as_percent_of_their_mean_size": 31.2}, "LC-ωPBE-D3(BJ) against ωB97M-V": {"on_each_member's_sign": {"agree": 2, "disagree": 0}, "on_each_pair's_order": {"agree": 1, "disagree": 0}, "mean_difference": 3.9, "mean_absolute_difference_as_percent_of_the_mean_size": 8.0, "mean_absolute_difference_in_changes_between_members_as_percent_of_their_mean_size": 9.0}, "ωB97M-V in C-PCM against ωB97M-V": {"on_each_member's_sign": {"agree": 2, "disagree": 0}, "on_each_pair's_order": {"agree": 1, "disagree": 0}, "mean_difference": -1.5, "mean_absolute_difference_as_percent_of_the_mean_size": 3.1, "mean_absolute_difference_in_changes_between_members_as_percent_of_their_mean_size": 10.9}}}, {"quantity": "the path's highest free energy above the separate reactants at 25 °C, in kJ/mol", "methods_and_checks": ["Each cluster is a free molecule, whose name gives the bond that breaks after a dash, or as atoms 1 and 2 of its SMILES, and one step's rate isn't a film's etch rate. The functionals' values are def2-TZVPD single points by PySCF 2.15.1, in SMD water unless another continuum is named, on B3LYP-D4's structures, which a learned potential proposed, and with B3LYP-D4's vibrations. Any CCSD(T) is Psi4 1.11's DLPNO, with MP2's correction to the basis limit and ωB97M-V's solvation. The separate reactants are the cluster alone, and the etchant with its waters, each at 1 mol/L but for water, which is pure. Every method's barrier is along the path whose top is the lowest found by ωB97M-V, though it may start from a minimum beside that path, and every method's highest free energy is on that same path, which needn't be the lowest by the other methods. These calculations missed their check against measurements. ωB97M-V's barriers are 13 kJ/mol (17%) off on average for molecules in water, and order 49 of 53 clearly different pairs rightly, but its differences are about as far off as the measured ones are large. Against films' etch rates it's 27 kJ/mol (30%) off for Si, Ge and their compounds, and 44 (54%) too low for metals' oxides. It orders only 24 of 35 clear pairs of films rightly, and wrongly makes nitride faster than silica in dilute HF, and Ge slower than Si in H₂O₂."], "members": [{"member": "SiF₃–NHSiH₃", "ωB97M-V": 22.2, "PBE0-D3(BJ)": 21.5, "r²SCAN-D4": 21.2, "LC-ωPBE-D3(BJ)": 27.2, "CCSD(T)": 27.8, "ωB97M-V in C-PCM": 16.1}, {"member": "Si(NHSiH₃)₂F–NHSiH₃", "ωB97M-V": 41.0, "PBE0-D3(BJ)": 50.7, "r²SCAN-D4": 39.7, "LC-ωPBE-D3(BJ)": 53.1, "ωB97M-V in C-PCM": 44.2}], "agreement": {"margin": 4.0, "all methods": {"on_each_member's_sign": {"agree": 2, "disagree": 0}, "on_each_pair's_order": {"agree": 1, "disagree": 0}}, "PBE0-D3(BJ) against ωB97M-V": {"on_each_member's_sign": {"agree": 2, "disagree": 0}, "on_each_pair's_order": {"agree": 1, "disagree": 0}, "mean_difference": 4.5, "mean_absolute_difference_as_percent_of_the_mean_size": 16.5, "mean_absolute_difference_in_changes_between_members_as_percent_of_their_mean_size": 55.3}, "r²SCAN-D4 against ωB97M-V": {"on_each_member's_sign": {"agree": 2, "disagree": 0}, "on_each_pair's_order": {"agree": 1, "disagree": 0}, "mean_difference": -1.15, "mean_absolute_difference_as_percent_of_the_mean_size": 3.6, "mean_absolute_difference_in_changes_between_members_as_percent_of_their_mean_size": 1.6}, "LC-ωPBE-D3(BJ) against ωB97M-V": {"on_each_member's_sign": {"agree": 2, "disagree": 0}, "on_each_pair's_order": {"agree": 1, "disagree": 0}, "mean_difference": 8.55, "mean_absolute_difference_as_percent_of_the_mean_size": 27.1, "mean_absolute_difference_in_changes_between_members_as_percent_of_their_mean_size": 37.8}, "ωB97M-V in C-PCM against ωB97M-V": {"on_each_member's_sign": {"agree": 2, "disagree": 0}, "on_each_pair's_order": {"agree": 1, "disagree": 0}, "mean_difference": -1.45, "mean_absolute_difference_as_percent_of_the_mean_size": 14.7, "mean_absolute_difference_in_changes_between_members_as_percent_of_their_mean_size": 49.5}}}]}